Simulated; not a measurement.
{"title": "Au dissolved in Ti₂AlN", "series": ["Au in conducting nitrides, between the sites", "Au in conducting nitrides, on a metal's site", "Au in conducting nitrides, on a non-metal's site", "Guests in Ti₂AlN, between the sites", "Guests in Ti₂AlN, on the Al site", "Guests in Ti₂AlN, on the N site", "Guests in Ti₂AlN, on the Ti site"], "method": "Plane-wave PAW DFT in our DFT code, in a neutral periodic cell of the ideal crystal, of fixed size, at 0 K, with no zero-point energy or spin–orbit coupling. The learned potential PET-OMat-S 1.0 proposed starting structures, and gives none of the values. r²SCAN relaxed them with quicker settings: a 2×2×2 k-mesh, a smearing of 0.2 eV, coarser grids, larger cores for a host's late metals, and plane waves that fade out around 390 eV. r²SCAN's energies are single points at those structures, on a 6×6×5 mesh (interpolated from a coarser one) with that cutoff at 510 eV and a search for lower electronic and magnetic states, and are extrapolated from a smearing of 0.1 eV to none. PBEsol, RPBE and optB86b-vdW gave single points on the coarse mesh, with spin only where r²SCAN has moments and with those structures stretched to each one's own lattice, and take r²SCAN's correction for the mesh.", "definitions": "A solution energy is that of putting one guest atom in the crystal, and is positive where that costs energy. The guest comes from face-centred cubic Au. A removed host atom joins its own pure element (hexagonal close-packed Ti; face-centred cubic Al; N₂ gas), so energies for different sites aren't for one equilibrium. A relaxation volume is by how much the defect would swell the crystal at a fixed shape (which the bulk modulus also assumes), from the cell's pressure. The strain energy is roughly what that swelling would take off the solution energy, and hasn't been taken off.", "known_errors": "These solution energies haven't been checked against measurements. In tests, a final mesh 1.6 times as dense moved 9 solution energies by 0.03 eV on average (0.9% of their size, and 0.06 eV at most). Cells of twice the size moved 15 solution energies by 0.05 eV on average (1.4% of their size, and 0.19 eV at most). VASP in our DFT code's place moved 9 solution energies by 0.01 eV on average (0.3% of their size, and 0.03 eV at most).", "host": {"name": "Ti₂AlN", "structure": "layered MAX phase", "space_group": "P6_3/mmc (194)", "r²SCAN lattice constants, Å": [2.977, 2.977, 13.621], "r²SCAN bulk modulus, GPa": 167, "supercell": "128 sites, at least 11.91 Å from their images", "formation energy, eV per atom": {"r²SCAN": -1.3, "PBEsol": -1.29, "RPBE": -1.07, "optB86b-vdW": -1.28}, "r²SCAN mean Bader charges, e": {"Ti": 1.36, "Al": -0.84, "N": -1.88}}, "sites": {"on the Ti site": {"solution energy, eV": {"against pure Ti": {"r²SCAN": 2.87, "PBEsol": 2.92, "RPBE": 2.62, "optB86b-vdW": 2.82}}, "agreement": "r²SCAN, PBEsol, RPBE and optB86b-vdW put it from 2.62 to 2.92 eV, a spread of 10% of r²SCAN's value.", "in r²SCAN": {"guest's nearest atoms' distances, Å": {"Al": [2.48, 2.48, 2.48], "N": [2.73, 2.73, 2.73], "Ti": [3.06, 3.06, 3.06, 3.06, 3.06, 3.06]}, "guest's Bader charge, e": -1.85, "guest's Bader volume, Å³": 26.3, "guest's moment, μB": 0.0, "relaxation volume, Å³": 5.8, "those distances in the perfect crystal, Å": {"N": [2.08, 2.08, 2.08]}, "guest's distance from the site, Å": 0.79, "largest move of a host atom, Å": 0.25, "strain energy of the fixed cell, eV": 0.01, "atoms around the guest (x y z from it, Å)": "Al 1.70 0.98 -1.52; Al 0.00 -1.96 -1.52; Al -1.70 0.98 -1.52; N -1.56 -0.90 2.06; N 1.55 -0.90 2.06; N -0.01 1.80 2.06; Ti 2.94 -0.02 0.84; Ti 1.45 2.56 0.84; Ti 1.49 -2.54 0.83; Ti -1.49 -2.54 0.84; Ti -1.46 2.56 0.83; Ti -2.95 -0.02 0.84"}}, "on the Al site": {"solution energy, eV": {"against pure Al": {"r²SCAN": 0.17, "PBEsol": 0.01, "RPBE": 0.09, "optB86b-vdW": 0.07}}, "agreement": "r²SCAN, PBEsol, RPBE and optB86b-vdW put it from 0.01 to 0.17 eV, a spread of 94% of r²SCAN's value.", "in r²SCAN": {"guest's nearest atoms' distances, Å": {"Ti": [2.85, 2.85, 2.86, 2.86, 2.86, 2.86], "Al": [2.94, 2.94, 2.94, 2.94, 2.95, 2.95]}, "guest's Bader charge, e": -2.16, "guest's Bader volume, Å³": 27.8, "guest's moment, μB": 0.0, "relaxation volume, Å³": 2.3, "those distances in the perfect crystal, Å": {"Ti": [2.82, 2.82, 2.82, 2.82, 2.82, 2.82], "Al": [2.98, 2.98, 2.98, 2.98, 2.98, 2.98]}, "guest's distance from the site, Å": 0.0, "largest move of a host atom, Å": 0.04, "strain energy of the fixed cell, eV": 0.0, "atoms around the guest (x y z from it, Å)": "Ti -1.49 -0.86 2.28; Ti -1.49 -0.86 -2.28; Ti 1.50 -0.86 2.28; Ti 0.01 1.73 2.28; Ti 0.01 1.73 -2.28; Ti 1.50 -0.86 -2.28; Al -1.46 -2.55 0.00; Al -2.94 0.01 0.00; Al -1.48 2.54 0.00; Al 1.47 -2.55 0.00; Al 1.49 2.54 0.00; Al 2.95 0.01 0.00"}}, "on the N site": {"solution energy, eV": {"against pure N": {"r²SCAN": 9.35, "PBEsol": 9.19, "RPBE": 8.2, "optB86b-vdW": 9.08}}, "agreement": "r²SCAN, PBEsol, RPBE and optB86b-vdW put it from 8.20 to 9.35 eV, a spread of 12% of r²SCAN's value.", "in r²SCAN": {"guest's nearest atoms' distances, Å": {"Ti": [2.28, 2.29, 2.29, 2.84, 2.84, 2.85], "Al": [2.93, 2.93, 2.93]}, "guest's Bader charge, e": -1.96, "guest's Bader volume, Å³": 23.8, "guest's moment, μB": 0.0, "relaxation volume, Å³": 26.1, "those distances in the perfect crystal, Å": {"Ti": [2.08, 2.08, 2.08, 2.08, 2.08, 2.08]}, "guest's distance from the site, Å": 1.07, "largest move of a host atom, Å": 0.57, "strain energy of the fixed cell, eV": 0.21, "atoms around the guest (x y z from it, Å)": "Ti 1.97 1.14 -0.22; Ti -0.01 -2.27 -0.22; Ti -1.97 1.13 -0.22; Ti 1.53 -0.88 2.23; Ti 0.00 1.76 2.23; Ti -1.54 -0.89 2.23; Al 1.51 -0.87 -2.35; Al 0.00 1.75 -2.35; Al -1.52 -0.87 -2.35; N 3.03 0.01 1.09; N 1.50 -2.63 1.08; N 1.52 2.62 1.09; N -1.53 2.62 1.08; N -1.51 -2.63 1.09; N -3.04 0.01 1.09; Ti 2.97 -1.72 -0.07; Ti 0.00 3.43 -0.07; Ti -2.98 -1.72 -0.07"}}, "added, as an interstitial": {"solution energy, eV": {"r²SCAN": 1.46, "PBEsol": 1.47, "RPBE": 1.48, "optB86b-vdW": 1.47}, "agreement": "r²SCAN, PBEsol, RPBE and optB86b-vdW put it from 1.46 to 1.48 eV, a spread of 1% of r²SCAN's value.", "in r²SCAN": {"form": "The guest lies off the sites, 1.7 Å from the nearest.", "guest's nearest atoms' distances, Å": {"Al": [2.3, 2.3, 2.31], "Ti": [2.82, 2.82, 2.83, 2.83, 2.83, 2.83]}, "guest's Bader charge, e": -3.15, "guest's Bader volume, Å³": 28.9, "guest's moment, μB": 0.0, "relaxation volume, Å³": 17.0, "atoms around the guest (x y z from it, Å)": "Al -0.17 -2.29 0.00; Al -1.85 1.37 0.00; Al 2.09 0.97 0.00; Ti -1.48 -0.86 2.24; Ti -1.48 -0.86 -2.24; Ti 0.02 1.73 -2.24; Ti 0.02 1.73 2.24; Ti 1.51 -0.87 -2.24; Ti 1.51 -0.87 2.24; N 0.02 0.00 3.40; N 0.02 0.00 -3.40; Al -3.04 -1.73 0.00", "strain energy of the fixed cell, eV": 0.09}}}, "run_times": ["r²SCAN relaxation of the perfect supercell, in our DFT code (128 atoms): 70 s on 16 vCPUs (AMD EPYC).", "r²SCAN single points at the full cutoff, on the fine mesh with a search for lower electronic states, and on the coarse mesh, in our DFT code, 7 runs (128 to 129 atoms): 373 to 732 s each on 32 vCPUs (AMD EPYC, Intel Xeon).", "single points in PBEsol, RPBE, optB86b-vdW, in our DFT code, 5 runs (128 to 129 atoms): 147 to 813 s each on 8 vCPUs (AMD EPYC, AMD EPYC 9755, Intel Xeon).", "relaxations of a reference crystal or molecule in each functional, in our DFT code, 10 runs (1 to 8 atoms): 6 to 39 s each on 8 vCPUs (AMD EPYC, Intel Xeon).", "a search for single sites' forms with the learned potential PET-OMat-S 1.0, which only proposes structures, 3 runs (128 atoms): 68 to 258 s each on 4 vCPUs (AMD EPYC).", "r²SCAN relaxations of one site, in our DFT code, 3 runs (128 atoms): 89 to 198 s each on 8 vCPUs (AMD EPYC).", "a search for forms and paths with the learned potential PET-OMat-S 1.0, which only proposes structures (129 atoms): 1,588 s on 8 vCPUs (AMD EPYC).", "a stretch of the search for the lowest path, which is many r²SCAN relaxations and elastic bands, in our DFT code, 4 runs (129 atoms): 1,036 to 4,055 s each on 16 vCPUs (AMD EPYC, Intel Xeon)."]}